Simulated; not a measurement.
{"formula": "FrY2CuS4", "space_group": "Cmcm", "property": "band gap", "method": {"name": "HSE06, without phonons or spin–orbit coupling, but for the values that name the coupling", "program": "dft", "known_error": "In our tests on 80 compounds of Cu or Ag, HSE06 missed the measured gap by 0.35 eV on average, and was usually too narrow."}, "notes": ["HSE06's band edges were sought on its k-mesh, at points where the ground state's bands lie at or near their edges, and where its own levels pointed to a narrower gap. So a place that symmetry doesn't fix is usually taken from those bands, and is only rough.", "The change that spin–orbit coupling makes to the gap is from HSE06 made self-consistent with it.", "Coordinates of k are in the reciprocal axes of the conventional cell.", "The remaining notes are on the crystal's structure and ground state.", "Nearly all the compounds of Fr from which the hull is built are copies of like elements' compounds, so a missing competing phase is likelier than usual."], "values": {"band_gap_eV": 1.97, "gap_type": "indirect, but nearly direct", "valence_top_at": "near k = (0, 1, 0.33)", "conduction_bottom_at": "zone-boundary point k = (0, 1, 0)", "least_direct_gap_eV": 1.98, "least_direct_gap_at": "zone-boundary point k = (0, 1, 0)", "band_gap_with_spin_orbit_eV": 1.95, "least_direct_gap_with_spin_orbit_eV": 1.97}, "structure": {"cell": {"a": 4.018, "b": 14.192, "c": 13.9}, "sites": [["Fr", "4c", 0, 0.1043, 0.25], ["Y", "8f", 0, 0.3657, 0.0606], ["Cu", "4c", 0, 0.8293, 0.25], ["S", "4a", 0, 0, 0], ["S", "4c", 0, 0.4126, 0.25], ["S", "8f", 0, 0.2543, 0.6044]], "relaxed_in": "r²SCAN", "starting_structure": "a guess, made by putting other elements into another crystal's structure, with its cell estimated from like compounds, by learned potentials and a fit to DFT's volumes"}, "ground_state": {"method": "r²SCAN", "program": "dft", "energy_above_hull_meV_per_atom": 0, "band_gap_eV": 1.22, "band_gap_with_spin_orbit_eV": 1.22, "magnetic_order": "none"}, "notes_on_the_results": {"notes": ["At their nearest, the two edges' k-points lie 0.15 Å⁻¹ apart."]}, "run_times": {"this_property": ["HSE06 single point with band energies, 2 runs (16 atoms): 9 s (12 k-points, bands at 1 k-point) and 17 s (40 k-points, bands at 3 k-points) on 32 vCPUs (AMD EPYC).", "HSE06+SOC single point with band energies (16 atoms, 12 k-points, bands at 1 k-point): 4.0 min on 32 vCPUs (AMD EPYC).", "Together these used 2.3 vCPU-hours."]}}